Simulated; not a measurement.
{"formula": "Ce2O2(CN2)", "space_group": "P6_3/mmc", "property": "band gap", "method": {"name": "HSE06, without phonons or spin–orbit coupling", "program": "dft", "known_error": "We have no test on such magnets, and in our tests on 44 magnetic insulators of 3d metals HSE06 missed the measured gap by 0.7 eV on average."}, "notes": ["HSE06's band edges were sought on its k-mesh, at points where the ground state's bands lie at or near their edges, and where its own levels pointed to a narrower gap. So a place that symmetry doesn't fix is usually taken from those bands, and is only rough.", "Coordinates of k are in the reciprocal axes of the conventional cell.", "The remaining notes are on the crystal's structure and ground state.", "r²SCAN leaves the 4f electron of trivalent Ce at the Fermi level, which can make an insulator a metal. A partly filled 4f shell has several states in r²SCAN, and a calculation can end in one that is up to 0.1 eV per atom above the lowest.", "r²SCAN can choose the wrong magnetic order, or give one to a crystal that really has none."], "caution": "The crystal's structure or ground state is in some doubt; see the notes after the results.", "values": {"band_gap_eV": 3.21, "gap_type": "indirect", "valence_top_at": "near k = (0.11, 0.11, 0)", "conduction_bottom_at": "K", "least_direct_gap_eV": 3.25, "least_direct_gap_at": "K"}, "structure": {"cell": {"a": 3.937, "c": 16.72}, "sites": [["Ce", "4f", "1/3", "2/3", 0.0909], ["C", "2b", 0, 0, 0.25], ["O", "4f", "1/3", "2/3", 0.5519], ["N", "4e", 0, 0, 0.1765]], "relaxed_in": "r²SCAN", "starting_structure": "a guess, made by putting other elements into another crystal's structure, and relaxing or resizing it with learned potentials"}, "ground_state": {"method": "r²SCAN", "program": "dft", "energy_above_hull_meV_per_atom": 0, "band_gap_eV": 0.69, "magnetic_order": "antiferromagnetic"}, "notes_on_the_results": {"notes": ["The remaining notes are on the crystal's structure and ground state.", "In rougher runs, whose k-points may differ, another magnetic order lies only 1.6 meV per Ce above the one that is given, and has a gap in r²SCAN that is about 0.3 eV narrower."]}, "run_times": {"this_property": ["HSE06 single point with band energies (14 atoms, 54 k-points, bands at 2 k-points, spin-polarised): 3.8 min on 16 vCPUs (Intel Xeon)."]}}